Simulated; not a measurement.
{"material": "Fm-3m LiH(100) on P6₃/m PrBr₃(10-11)", "family": "junctions of semiconductors and insulators", "design": {"substrate": "PrBr3", "film": "LiH", "fit": 1}, "method": "One abrupt interface between two stoichiometric slabs in vacuum, at 0 K, with the film strained to the substrate. Indices are on the axes of each space group's standard setting. Each crystal was relaxed beforehand in r²SCAN+rVV10 in VASP. The learned potential PET-MAD ranked its faces and endings, and with D3 chose the arrangement, and but for magnetic metals and some other magnets set the film's thinning and inner displacements and each slab's far face, which DFT holds as they are. r²SCAN+rVV10 in our DFT code (PAW, 480 eV, dipole correction) relaxed up to 6 Å on each side of the interface, and the same atoms of each slab alone, for up to three pairs of endings. The values are those of the pair with the highest work of separation less the cost of its two cuts, which is the potential's less what the bare slabs gain in DFT. Band edges are those of the unstrained bulk crystals in HSE06, plus any spin–orbit shift from r²SCAN in VASP, lined up by the atoms' potentials in each slab's middle, and followed to the interface along any field there.", "check_against_measurements": {"summary": "The valence offsets were compared with published measurements on 103 pairs, whatever face was measured, and the conduction offsets on 40, many of them derived from measured gaps. They were 0.91 and 0.93 eV off (root mean square). Half of the valence offsets were within 0.38 eV, but 19 missed by over 1 eV, and the worst by 3.9 eV. Sorted afterwards, those with a face that is said to be made neutral by a partly filled plane, or with a warning of a field, did no better than predicting no change, and those with a gap of over 6 eV were about 1.2 eV off. The work and the dipole are unchecked. About a fifth of the library was added after this comparison: most of its magnets, ordered alloys and semimetals, every crystal of over 24 atoms, and those with Pr, Nd or a noble gas.", "properties": {"valence offset": {"bar": "missed, with a mean error in a change of 0.92 eV, against a bar of 0.35 and 1.76 for predicting no change", "least_change_taken_as_resolved": "0.95 eV"}, "conduction offset": {"bar": "missed, with a mean error in a change of 0.70 eV, against a bar of 0.35 and 1.42 for predicting no change", "least_change_taken_as_resolved": "0.95 eV"}}}, "known_limit": "Our DFT code often warns that a k-mesh, which is shifted off Γ, lacks the crystal's symmetry. For 107 bulk crystals with that warning, the HSE06 gaps were within 0.1 eV of VASP's. Its effect on the slabs is untested.", "warnings": ["The 4f electrons of Pr are held in the core, as for a trivalent atom, by pslibrary's PAW files with an added f projector that was set by agreement with VASP.", "In real PrBr₃, 4f levels can lie inside this gap, which may then be narrower by over 1 eV, with a higher valence edge, and neither code has them.", "Nothing tests how far the two crystals would react in time, or whether this interface could be grown. Other faces, endings or oxygen contents can give very different values."], "substrate": {"formula": "PrBr3", "space_group": "P6_3/m", "lattice_lengths_A": [7.934, 7.934, 4.442], "face": "(10-11)", "cells_in_the_ending": 1, "outer_planes_before_relaxing": "Br, Br at 0.4 Å, PrBr at 1.3 Å, PrBr at 2.1 Å", "on_the_relaxed_bare_face": "each element's outermost atom lies at a depth of 0.0 Å for Br and 1.5 Å for Pr", "hse06_gap_eV": 4.31, "r2scan_rvv10_gap_without_spin_orbit_coupling_eV": 3.87, "spin_orbit_coupling_included": true, "bare_ionisation_energy_eV": 7.72, "bare_electron_affinity_eV": 3.41}, "film": {"formula": "LiH", "space_group": "Fm-3m", "lattice_lengths_A": [3.991, 3.991, 3.991], "face": "(100)", "cells_in_the_ending": 1, "outer_planes_before_relaxing": "LiH, LiH at 2.0 Å", "on_the_relaxed_bare_face": "each element's outermost atom lies at a depth of 0.0 Å for H and 0.1 Å for Li", "note": "The lattice lengths are the unstrained crystal's, and the bare levels the strained film's.", "hse06_gap_eV": 3.96, "r2scan_rvv10_gap_without_spin_orbit_coupling_eV": 3.59, "spin_orbit_coupling_included": false, "bare_ionisation_energy_eV": 5.21, "bare_electron_affinity_eV": 1.25}, "fit": "8 cells of LiH(100) on 1 of PrBr₃(10-11), with [010] along [1-210], in 64.9 Å² and 184 atoms; the film is strained by +2.5% and −0.6% in the plane and −0.2% along its normal", "values": {"valence_offset_eV": 2.55, "conduction_offset_eV": 2.2, "work_of_separation_J_per_m2": 0.15, "shortest_distance_across_A": 2.89, "interface_dipole_eV": 0.05, "alignment": "staggered (type II), with the lower conduction edge in PrBr₃ and the higher valence edge in LiH"}, "standard_errors": {}, "definitions": {"valence_offset_eV": "The film's valence edge less the substrate's.", "conduction_offset_eV": "The film's conduction edge less the substrate's.", "work_of_separation_J_per_m2": "The energy to part the interface into two relaxed slabs, with the film still strained.", "shortest_distance_across_A": "The shortest distance between an atom of the substrate and one of the film.", "interface_dipole_eV": "How far joining raises the film's levels against the substrate's, from where a common vacuum level puts them."}, "search": ["the learned potential PET-MAD, with D3's dispersion, relaxed 32 placings, and has a work of separation of 0.45 J/m² for this one", "PrBr₃ ends, before relaxing and in one cell of its face, in Br, Br at 0.4 Å, PrBr at 1.3 Å, PrBr at 2.1 Å", "LiH ends, before relaxing and in one cell of its face, in LiH, LiH at 2.0 Å", "the potential has no spin, and was given La in place of Pr"], "other_endings": [], "bonding": "shortest distance across 2.89 Å (Li–Br, the film's atom first); contacts within 1.17 times their covalent radii and 0.7 Å of both atoms' shortest: Li–Br 1.5 per nm² at 2.89 Å", "structure": {"cell_A": [[7.934, 0.0, 0.0], [3.967, 8.182, 0.0], [0.0, 0.0, 50.4]], "symbols": "Br Br Br Pr Pr Br Br Br Br Br Br Pr Pr Br Br Br Br Br Br Pr Pr Br Br Br Br Br Br Pr Pr Br Br Br Br Br Br Pr Pr Br Br Br Li H Li H Li H Li H Li H Li H Li H Li H Li H Li H Li H Li H Li H Li H Li H Li H Li H Li H Li H Li H Li H Li H Li H Li H Li H Li H Li H Li H Li H Li H Li H Li H Li H Li H Li H Li H Li H Li H Li H Li H Li H Li H Li H Li H Li H Li H Li H Li H Li H Li H Li H Li H Li H Li H Li H Li H Li H Li H Li H Li H Li H Li H Li H Li H Li H Li H Li H Li H Li H Li H Li H Li H", "substrate_atoms": 40, "positions_from_the_learned_potential_A": [[2.14, 4.34, 6.77], [0.48, 0.66, 6.88], [6.79, 5.59, 7.47], [3.99, 6.11, 8.29], [7.96, 3.01, 8.75], [4.83, 3.14, 8.98], [6.64, 0.24, 9.8], [9.76, 5.0, 10.25], [2.06, 1.43, 10.48], [5.28, 6.16, 11.02], [7.1, 3.23, 11.75], [3.97, 3.5, 11.94], [7.93, 0.37, 12.6], [4.81, 0.67, 12.79], [10.64, 5.92, 13.54], [1.86, 2.5, 13.97], [6.07, 7.15, 14.33], [5.23, 3.72, 14.76], [7.09, 0.8, 15.52], [3.97, 1.09, 15.71], [3.97, 6.14, 16.33], [8.78, 6.44, 16.52], [2.71, 3.51, 17.27], [1.86, 0.09, 17.7], [6.07, 4.73, 18.06], [5.23, 1.31, 18.49], [11.06, 6.57, 19.25], [7.93, 6.86, 19.44], [3.98, 3.73, 20.01], [8.79, 3.99, 20.29], [2.64, 1.05, 21.05], [5.88, 5.76, 21.58], [6.13, 2.18, 21.8], [9.24, 6.95, 22.3], [3.11, 4.05, 23.05], [7.95, 4.21, 23.2], [3.95, 1.12, 23.69], [1.28, 1.75, 24.9], [7.3, 6.6, 25.12], [5.82, 2.95, 25.2], [2.12, 2.14, 43.57], [2.12, 4.19, 43.63], [2.12, 4.19, 41.65], [2.12, 2.14, 41.65], [10.05, 6.23, 39.68], [2.11, 4.19, 39.68], [2.11, 4.19, 37.69], [4.1, 4.19, 37.69], [2.11, 2.14, 35.7], [2.11, 4.19, 35.7], [2.11, 4.19, 33.71], [8.07, 4.19, 33.71], [2.11, 2.14, 31.73], [2.12, 4.19, 31.77], [2.13, 4.18, 29.74], [2.12, 2.15, 29.8], [2.08, 2.14, 27.71], [2.1, 4.2, 27.79], [4.1, 4.19, 43.57], [4.1, 6.23, 43.63], [4.1, 6.23, 41.65], [4.1, 4.19, 41.65], [0.13, 0.1, 39.68], [4.1, 6.23, 39.68], [4.1, 6.23, 37.69], [6.08, 6.23, 37.69], [4.1, 4.19, 35.7], [4.1, 6.23, 35.7], [4.1, 6.23, 33.71], [10.05, 6.23, 33.71], [4.1, 4.17, 31.73], [4.1, 6.24, 31.77], [4.11, 6.23, 29.72], [4.09, 4.19, 29.78], [4.13, 4.19, 27.75], [4.1, 6.22, 27.77], [6.08, 6.23, 43.57], [2.12, 0.1, 43.63], [2.12, 0.1, 41.65], [6.08, 6.23, 41.65], [2.11, 2.14, 39.68], [2.11, 0.1, 39.68], [2.11, 0.1, 37.69], [4.1, 0.1, 37.69], [6.08, 6.23, 35.7], [2.11, 0.1, 35.7], [2.11, 0.1, 33.71], [0.13, 0.1, 33.71], [6.07, 6.24, 31.74], [2.11, 0.1, 31.77], [2.1, 0.1, 29.75], [6.07, 6.26, 29.83], [6.13, 6.23, 27.75], [2.12, 0.09, 27.86], [4.1, 0.1, 43.57], [4.1, 2.14, 43.63], [4.1, 2.14, 41.65], [4.1, 0.1, 41.65], [4.1, 4.19, 39.68], [4.1, 2.14, 39.68], [4.1, 2.14, 37.69], [6.08, 2.14, 37.69], [4.1, 0.1, 35.7], [4.1, 2.14, 35.7], [4.1, 2.14, 33.71], [2.11, 2.14, 33.71], [4.1, 0.1, 31.73], [4.1, 2.15, 31.77], [4.09, 2.15, 29.73], [4.11, 0.1, 29.81], [4.08, 0.04, 27.86], [4.07, 2.13, 27.81], [6.08, 2.14, 43.57], [6.09, 4.19, 43.63], [6.08, 4.19, 41.65], [6.08, 2.14, 41.65], [6.08, 6.23, 39.68], [6.08, 4.19, 39.68], [6.08, 4.19, 37.69], [8.07, 4.19, 37.69], [6.08, 2.14, 35.7], [6.08, 4.19, 35.7], [6.08, 4.19, 33.71], [4.1, 4.19, 33.71], [6.08, 2.14, 31.73], [6.08, 4.19, 31.77], [6.07, 4.2, 29.78], [6.07, 2.13, 29.8], [6.09, 2.18, 27.73], [6.1, 4.24, 27.94], [8.07, 4.19, 43.57], [8.07, 6.23, 43.63], [8.07, 6.23, 41.65], [8.07, 4.19, 41.65], [4.1, 0.1, 39.68], [8.07, 6.23, 39.68], [8.07, 6.23, 37.69], [10.05, 6.23, 37.69], [8.07, 4.19, 35.7], [8.07, 6.23, 35.7], [8.07, 6.23, 33.71], [6.08, 6.23, 33.71], [8.07, 4.18, 31.74], [8.07, 6.24, 31.78], [8.06, 6.24, 29.81], [8.08, 4.18, 29.84], [8.05, 4.2, 27.9], [8.1, 6.21, 28.0], [10.05, 6.23, 43.57], [6.09, 0.1, 43.63], [6.08, 0.1, 41.65], [10.05, 6.23, 41.65], [6.08, 2.14, 39.68], [6.08, 0.1, 39.68], [6.08, 0.1, 37.69], [0.13, 0.1, 37.69], [10.05, 6.23, 35.7], [6.08, 0.1, 35.7], [6.08, 0.1, 33.71], [4.1, 0.1, 33.71], [10.06, 6.23, 31.73], [6.08, 0.1, 31.76], [6.09, 0.12, 29.73], [10.08, 6.24, 29.8], [10.04, 6.23, 27.85], [6.06, 0.08, 27.76], [0.13, 0.1, 43.57], [8.07, 2.14, 43.63], [8.07, 2.14, 41.65], [0.13, 0.1, 41.65], [8.07, 4.19, 39.68], [8.07, 2.14, 39.68], [8.07, 2.14, 37.69], [2.11, 2.14, 37.69], [0.13, 0.1, 35.7], [8.07, 2.14, 35.7], [8.07, 2.14, 33.71], [6.08, 2.14, 33.71], [0.13, 0.09, 31.73], [8.06, 2.14, 31.77], [8.07, 2.13, 29.76], [0.12, 0.09, 29.78], [0.14, 0.12, 27.75], [8.04, 2.15, 27.89]], "relaxed_positions_A": [[2.14, 4.34, 6.77], [0.48, 0.66, 6.88], [6.79, 5.59, 7.47], [3.99, 6.11, 8.29], [7.96, 3.01, 8.75], [4.83, 3.14, 8.98], [6.64, 0.24, 9.8], [9.76, 5.0, 10.25], [2.06, 1.43, 10.48], [5.28, 6.16, 11.02], [7.1, 3.23, 11.75], [3.97, 3.5, 11.94], [7.93, 0.37, 12.6], [4.81, 0.67, 12.79], [10.64, 5.92, 13.54], [1.86, 2.5, 13.97], [6.07, 7.15, 14.33], [5.23, 3.72, 14.76], [7.09, 0.8, 15.52], [3.97, 1.09, 15.71], [3.97, 6.14, 16.33], [8.78, 6.44, 16.52], [2.71, 3.51, 17.27], [1.86, 0.09, 17.7], [6.07, 4.73, 18.06], [5.23, 1.31, 18.49], [11.06, 6.57, 19.25], [7.93, 6.86, 19.44], [3.98, 3.75, 20.06], [8.78, 4.03, 20.23], [2.67, 1.11, 20.98], [5.87, 5.83, 21.48], [6.11, 2.27, 21.69], [9.25, 7.08, 22.18], [3.11, 4.16, 22.99], [7.94, 4.29, 23.16], [3.95, 1.21, 23.67], [1.16, 1.71, 24.44], [7.28, 6.66, 24.92], [5.84, 3.01, 25.05], [2.11, 2.14, 43.65], [2.11, 4.19, 43.71], [2.11, 4.19, 41.74], [2.11, 2.14, 41.73], [10.04, 6.23, 39.76], [2.11, 4.19, 39.76], [2.11, 4.19, 37.77], [4.09, 4.19, 37.77], [2.11, 2.14, 35.78], [2.11, 4.19, 35.78], [2.11, 4.19, 33.79], [8.06, 4.19, 33.79], [2.11, 2.14, 31.79], [2.11, 4.19, 31.8], [2.11, 4.18, 29.81], [2.11, 2.15, 29.79], [2.08, 2.14, 27.82], [2.09, 4.2, 27.75], [4.09, 4.19, 43.65], [4.09, 6.23, 43.71], [4.09, 6.24, 41.74], [4.09, 4.19, 41.73], [0.12, 0.1, 39.76], [4.09, 6.23, 39.76], [4.09, 6.23, 37.77], [6.07, 6.23, 37.77], [4.09, 4.19, 35.78], [4.09, 6.23, 35.78], [4.09, 6.23, 33.79], [10.04, 6.23, 33.79], [4.09, 4.19, 31.8], [4.09, 6.23, 31.8], [4.09, 6.24, 29.8], [4.08, 4.18, 29.79], [4.1, 4.21, 27.82], [4.09, 6.23, 27.79], [6.08, 6.23, 43.65], [2.11, 0.1, 43.71], [2.11, 0.1, 41.74], [6.08, 6.24, 41.73], [2.11, 2.14, 39.76], [2.11, 0.1, 39.76], [2.11, 0.1, 37.77], [4.09, 0.1, 37.77], [6.07, 6.23, 35.78], [2.11, 0.1, 35.78], [2.11, 0.1, 33.79], [0.12, 0.1, 33.79], [6.07, 6.24, 31.8], [2.1, 0.1, 31.8], [2.1, 0.1, 29.8], [6.06, 6.24, 29.83], [6.09, 6.23, 27.84], [2.11, 0.1, 27.81], [4.09, 0.1, 43.65], [4.09, 2.14, 43.71], [4.09, 2.15, 41.74], [4.09, 0.1, 41.73], [4.09, 4.19, 39.76], [4.09, 2.14, 39.76], [4.09, 2.14, 37.77], [6.07, 2.14, 37.77], [4.09, 0.1, 35.78], [4.09, 2.14, 35.78], [4.09, 2.14, 33.79], [2.11, 2.14, 33.79], [4.09, 0.1, 31.8], [4.09, 2.14, 31.79], [4.09, 2.15, 29.79], [4.09, 0.11, 29.81], [4.08, 0.06, 27.89], [4.06, 2.12, 27.72], [6.08, 2.14, 43.65], [6.08, 4.19, 43.71], [6.07, 4.19, 41.74], [6.08, 2.14, 41.73], [6.07, 6.23, 39.76], [6.07, 4.19, 39.76], [6.07, 4.19, 37.77], [8.06, 4.19, 37.77], [6.07, 2.14, 35.78], [6.07, 4.19, 35.78], [6.07, 4.19, 33.79], [4.09, 4.19, 33.79], [6.07, 2.14, 31.79], [6.07, 4.19, 31.8], [6.06, 4.19, 29.81], [6.06, 2.13, 29.8], [6.08, 2.16, 27.8], [6.09, 4.22, 27.9], [8.06, 4.19, 43.65], [8.06, 6.23, 43.71], [8.06, 6.24, 41.74], [8.06, 4.19, 41.73], [4.09, 0.1, 39.76], [8.06, 6.23, 39.76], [8.06, 6.23, 37.77], [10.04, 6.23, 37.77], [8.06, 4.19, 35.78], [8.06, 6.23, 35.78], [8.06, 6.23, 33.79], [6.07, 6.23, 33.79], [8.06, 4.18, 31.8], [8.06, 6.24, 31.8], [8.06, 6.23, 29.83], [8.07, 4.18, 29.84], [8.05, 4.2, 27.92], [8.07, 6.22, 27.93], [10.04, 6.23, 43.65], [6.08, 0.1, 43.71], [6.07, 0.1, 41.74], [10.04, 6.24, 41.73], [6.07, 2.14, 39.76], [6.07, 0.1, 39.76], [6.07, 0.1, 37.77], [0.12, 0.1, 37.77], [10.04, 6.23, 35.78], [6.07, 0.1, 35.78], [6.07, 0.1, 33.79], [4.09, 0.1, 33.79], [10.04, 6.24, 31.8], [6.07, 0.1, 31.79], [6.08, 0.11, 29.8], [10.05, 6.24, 29.81], [10.03, 6.23, 27.86], [6.05, 0.09, 27.74], [0.13, 0.1, 43.65], [8.06, 2.14, 43.71], [8.06, 2.15, 41.74], [0.12, 0.1, 41.73], [8.06, 4.19, 39.76], [8.06, 2.14, 39.76], [8.06, 2.14, 37.77], [2.11, 2.14, 37.77], [0.12, 0.1, 35.78], [8.06, 2.14, 35.78], [8.06, 2.14, 33.79], [6.07, 2.14, 33.79], [0.12, 0.1, 31.79], [8.06, 2.14, 31.8], [8.05, 2.14, 29.8], [0.12, 0.1, 29.79], [0.12, 0.09, 27.82], [8.05, 2.15, 27.84]], "largest_force_eV_per_A": 0.049}, "run_times": ["structure search with the learned potential PET-MAD and D3 (184 atoms): 215 s on 16 vCPUs (AMD EPYC).", "r²SCAN+rVV10 potentials and edges of a bulk crystal in our DFT code, 2 runs (2 to 8 atoms): 5 to 11 s each on 16 vCPUs (AMD EPYC, Intel Xeon).", "HSE06 band edges of a bulk crystal in our DFT code (8 atoms): 16 s on 16 vCPUs (AMD EPYC).", "HSE06 band edges of a bulk crystal in our DFT code (2 atoms): 6 s on 16 vCPUs (Intel Xeon).", "r²SCAN+rVV10 relaxation of a slab in our DFT code, 3 runs (40 to 184 atoms): 49 to 321 s each on 16 vCPUs (AMD EPYC, Intel Xeon).", "r²SCAN+rVV10 single point of a slab in our DFT code, 3 runs (40 to 184 atoms): 25 to 424 s each on 16 vCPUs (AMD EPYC)."]}